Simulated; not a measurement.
{"property": "cleavage with guests", "host": "Cu", "host_structure": "fcc", "plane": "(1 1 1)", "guest": "Ag on Cu sites", "coverage": "2.01 per nm², which is 1 in 9 of the plane's own cells", "series": ["The cleavage of fcc Cu on (1 1 1), with guests on Cu sites, 1 in 9 cells", "The cleavage of fcc Cu on (1 1 1), with Ag on Cu sites"], "definition": "The guests lie in an ordered sheet at the cut. The work of separation is the energy to part the crystal at a cut, per unit area, and so is the sum of the two new faces' energies. The rigid one moves the two sides apart with no atom relaxed, and the traction is its slope with the opening. The relaxed work's change for each guest is the guest's energy on the new face less that in the crystal, which is the segregation energy in Rice and Wang's theory of embrittlement. A negative one weakens the crystal. The number of guests is fixed, as in a fast fracture, and every cell is neutral. The relaxed work takes them from their lowest form in the crystal to their lowest on a face, and the rigid one parts the crystal as it has relaxed around them. The rigid values are those of one cut. The cut one layer further along, or one that leaves the guests on the other half, can be weaker. Other defects of the same atoms in the crystal, such as an interstitial guest beside a vacancy, weren't searched, and may be lower. The z axis is the plane's normal, so a slab's upper face is (1 1 1).", "method": "r²SCAN in VASP 6.6.1 (a patched build), on 63 sites that are 14.4 Å thick, in a cell of 7.58 × 7.58 Å at 60°, with about 12.5 Å of vacuum once they're apart. The learned potential PET-MAD ranked the plane's cuts, of which r²SCAN's lowest was taken, and searched the clean faces for a reconstruction in this cell. It then relaxed the guest from the faces' outermost Cu sites, and from each sort of Cu site in the crystal, in 22 relaxations. r²SCAN relaxed the lowest forms, and every value and structure here is DFT's. In the crystal the plane's lattice and the cell's lean were held, and its height relaxed on the coarser mesh, so the traction at no opening isn't quite zero. The guest was given no moment of its own in its relaxations. Proposed forms in which a layer peels off, or a whole dense plane of a clean face slides onto other sites, were left out, since in a metastable crystal they begin another phase. The slab's middle, with 9 of its atoms, was held as in the crystal. The rest was relaxed on 16 k-points, and the energy is on 48 k-points, with Methfessel–Paxton smearing of 0.3 eV and, where its faces differ, a dipole correction. A relaxation had that only if the slab has a gap and its two vacuum levels differ by over 1 eV. The closed cell has the same points in the plane, and its cut was opened by lengthening its third vector, with fewer points along that as it opens, which can move the curve's tail by up to 3% of the work. All values are from plane waves to 600 eV and the PAW datasets Cu_GW and Ag_sv_GW. Stresses were corrected for the basis's Pulay stress. The clean cells were run without spin. PBEsol, RPBE and r²SCAN+rVV10 repeated the key energies, and the traction at r²SCAN's peak, as single points on its structures, strained to their own lattices, but for r²SCAN+rVV10, which is on r²SCAN's. The other functionals had the starting moments of r²SCAN's magnetic states, and tried no others. Bader's charges are from critic2. Neighbours are listed out to 3.08 Å, or to 1.22 times the nearest one's distance if that is more, and gaps are those on the k-mesh. There is no spin–orbit coupling, zero-point motion or temperature.", "known_errors": "On the cases calculated so far, the main method missed its check against published measurements, most of them taken from abstracts or at second hand: against solutes' measured enthalpies of segregation to elements' surfaces, the sign was right in 63 of 69. The size was off by 85% (0.33 eV) at the median of 30, and typically 1.7 times the measured one, and the order was right in 87% of the pairs whose measurements differ by over 30%. In a few tests, a finer k-mesh, a thicker slab or single points in a second code, our DFT code, moved a guest's change in the relaxed work by about 0.01 eV, or under 1% of its cell's work. A harder search of 9 random cases moved none by over 0.01 eV. Those forms are included, but a face, or a guest on a site, may have a lower one too. The changes in the rigid work and the traction depend far more on the guest's form, and on how it lies to the cut: with N in AlN, two equally low forms give the first as 0.0 and −1.0 eV. ", "change_in_the_relaxed_work_eV_per_guest": {"r2SCAN": -0.58, "PBEsol": -0.53, "RPBE": -0.48, "r2SCAN+rVV10": -0.56}, "agreement_on_that_change": "The methods agree on the sign. They span 0.1 eV, or 19% of their mean size.", "change_in_the_relaxed_work_percent": {"r2SCAN": -5.9, "PBEsol": -5.2, "RPBE": -6.6, "r2SCAN+rVV10": -4.9}, "change_in_the_rigid_work_eV_per_guest": {"r2SCAN": -0.44, "PBEsol": -0.41, "RPBE": -0.37, "r2SCAN+rVV10": -0.43}, "change_in_the_peak_traction_percent": {"r2SCAN": -4.7, "PBEsol": -4.1, "RPBE": -4.5, "r2SCAN+rVV10": -4.0}, "agreement_on_the_traction's_change": "The methods agree on the sign. They span 0.7 percentage points, or 16% of their mean size.", "relaxed_work_of_separation_J_per_m2": {"with_guests": {"r2SCAN": 2.96, "PBEsol": 3.12, "RPBE": 2.08, "r2SCAN+rVV10": 3.54}, "clean": {"r2SCAN": 3.14, "PBEsol": 3.29, "RPBE": 2.23, "r2SCAN+rVV10": 3.73}}, "peak_traction_GPa": {"with_guests": {"r2SCAN": 21.1, "PBEsol": 22.8, "RPBE": 16.6, "r2SCAN+rVV10": 23.1}, "clean": {"r2SCAN": 22.2, "PBEsol": 23.7, "RPBE": 17.3, "r2SCAN+rVV10": 24.0}}, "cut": {"bonds_broken_in_the_cell": "27 Cu–Cu of 2.53 Å", "outermost_atoms": "9 Cu on both faces", "gap_between_its_atomic_planes_ang": 2.06}, "perfect_crystal_r2SCAN": {"space_group": "Fm-3m (225)", "conventional_cell_to_which_the_indices_refer": {"a_ang": 3.573}, "atoms": [{"element": "Cu", "neighbours_ang": "12 Cu at 2.527", "bader_charge_e": 0.0}]}, "guest_in_the_crystal_r2SCAN": {"distance_from_the_cut's_middle_ang": 1.04, "neighbours_ang": "6 Cu at 2.571, 6 Cu at 2.599", "bader_charge_e": -0.18, "expansion_along_the_normal_ang": 0.06, "starts_on_the_coarser_mesh": [{"start": "one of the search's", "ended": "as the one given"}], "structure": {"cell_ang": [[7.58, 0.0, 0.0], [3.79, 6.565, 0.0], [-1.263, 0.729, 14.502]], "atoms_ang": ["Cu 1.265 0.729 1.054", "Cu 2.525 1.454 3.131", "Cu 3.791 2.187 5.183", "Cu 5.054 2.917 7.239", "Cu 6.313 3.643 9.300", "Cu 7.555 4.361 11.336", "Cu 2.526 2.888 1.095", "Cu 3.792 3.646 3.126", "Cu 5.054 4.376 5.183", "Cu 6.316 5.106 7.247", "Cu 7.578 5.836 9.305", "Cu 8.845 6.594 11.336", "Cu 10.129 7.333 13.466", "Cu 3.815 5.122 1.095", "Cu 5.057 5.839 3.131", "Cu 6.316 6.565 5.191", "Cu 7.580 7.295 7.247", "Cu 8.845 8.028 9.300", "Cu 10.106 8.754 11.377", "Cu 11.348 9.444 13.466", "Cu 3.787 0.729 1.054", "Cu 5.053 1.460 3.112", "Cu 6.317 2.188 5.177", "Cu 7.580 2.916 7.245", "Cu 8.845 3.642 9.304", "Cu 10.134 4.361 11.336", "Cu 11.415 5.106 13.466", "Cu 5.052 2.918 1.039", "Cu 6.316 3.647 3.112", "Cu 7.578 4.376 5.185", "Cu 8.844 5.106 7.245", "Cu 10.112 5.836 9.304", "Cu 11.370 6.564 11.391", "Cu 12.633 7.294 13.471", "Cu 6.316 5.109 1.054", "Cu 7.574 5.839 3.131", "Cu 8.843 6.567 5.185", "Cu 10.108 7.295 7.245", "Cu 11.372 8.022 9.318", "Cu 12.634 8.753 11.391", "Cu 13.919 9.443 13.466", "Cu 6.316 0.729 1.040", "Cu 7.578 1.460 3.113", "Cu 8.842 2.187 5.185", "Cu 10.107 2.916 7.246", "Cu 11.376 3.643 9.299", "Cu 12.634 4.373 11.377", "Cu 13.852 5.106 13.466", "Cu 7.580 2.918 1.040", "Cu 8.839 3.646 3.127", "Cu 10.107 4.376 5.185", "Cu 11.372 5.106 7.246", "Cu 12.635 5.835 9.318", "Cu 13.898 6.564 11.391", "Cu 15.138 7.333 13.466", "Cu 8.817 5.121 1.095", "Cu 10.106 5.840 3.127", "Cu 11.370 6.567 5.185", "Cu 12.634 7.294 7.253", "Cu 13.897 8.022 9.318", "Cu 15.163 8.754 11.377", "Cu 16.424 9.482 13.461", "Ag 8.844 5.106 13.466"]}}, "guest_on_a_face_r2SCAN": {"face": "upper", "height_over_the_host's_outermost_atom_ang": 0.31, "neighbours_ang": "6 Cu at 2.589, 3 Cu at 2.762", "bader_charge_e": -0.13, "work_function_eV": {"upper_face": 4.82, "lower_face": 4.85}, "starts_on_the_coarser_mesh": [{"start": "one of the search's", "ended": "as the one given"}], "structure": {"cell_ang": [[7.58, 0.0, 0.0], [3.79, 6.565, 0.0], [0.0, 0.0, 24.9]], "atoms_ang": ["Cu 1.264 0.730 6.290", "Cu 2.528 1.459 8.332", "Cu 3.791 2.188 10.382", "Cu 5.054 2.918 12.439", "Cu 6.320 3.649 14.494", "Cu 7.582 4.377 16.558", "Cu 2.527 2.918 6.290", "Cu 3.791 3.647 8.332", "Cu 5.054 4.377 10.382", "Cu 6.318 5.106 12.439", "Cu 7.582 5.835 14.501", "Cu 8.844 6.563 16.558", "Cu 10.129 7.331 18.590", "Cu 3.791 5.106 6.290", "Cu 5.054 5.835 8.332", "Cu 6.318 6.565 10.382", "Cu 7.581 7.294 12.439", "Cu 8.844 8.021 14.494", "Cu 10.107 8.753 16.532", "Cu 11.349 9.445 18.590", "Cu 3.791 0.729 6.290", "Cu 5.054 1.459 8.332", "Cu 6.318 2.188 10.382", "Cu 7.581 2.918 12.439", "Cu 8.844 3.648 14.501", "Cu 10.106 4.377 16.558", "Cu 11.414 5.106 18.590", "Cu 5.054 2.918 6.291", "Cu 6.318 3.647 8.332", "Cu 7.581 4.377 10.382", "Cu 8.844 5.106 12.439", "Cu 10.107 5.835 14.501", "Cu 11.370 6.564 16.545", "Cu 12.634 7.294 18.591", "Cu 6.318 5.106 6.290", "Cu 7.581 5.835 8.332", "Cu 8.844 6.565 10.382", "Cu 10.108 7.294 12.439", "Cu 11.372 8.023 14.492", "Cu 12.634 8.754 16.545", "Cu 13.919 9.445 18.590", "Cu 6.318 0.729 6.290", "Cu 7.581 1.459 8.332", "Cu 8.844 2.188 10.382", "Cu 10.108 2.918 12.439", "Cu 11.369 3.649 14.494", "Cu 12.634 4.376 16.532", "Cu 13.855 5.106 18.590", "Cu 7.581 2.918 6.290", "Cu 8.844 3.647 8.332", "Cu 10.108 4.377 10.382", "Cu 11.371 5.106 12.439", "Cu 12.634 5.837 14.492", "Cu 13.899 6.564 16.545", "Cu 15.140 7.331 18.590", "Cu 8.844 5.106 6.289", "Cu 10.108 5.835 8.332", "Cu 11.371 6.565 10.382", "Cu 12.634 7.294 12.439", "Cu 13.897 8.023 14.492", "Cu 15.162 8.753 16.532", "Cu 16.425 9.482 18.580", "Ag 8.844 5.106 18.904"]}}, "clean_slab_r2SCAN": {"work_function_eV": 4.85, "largest_move_from_the_crystal's_sites_ang": 0.03}, "rigid_opening_with_guests_r2SCAN": {"columns": ["opening_ang", "energy_J_per_m2", "traction_GPa"], "rows": ["0 | 0.0 | -0.08", "0.25 | 0.266 | 17.7", "0.45 | 0.666 | 21.1", "0.65 | 1.083 | 20.2", "0.9 | 1.546 | 16.8", "1.4 | 2.213 | 10.1", "2.2 | 2.74 | 3.87", "apart | 3.007 | –"]}, "rigid_opening_clean_r2SCAN": {"columns": ["opening_ang", "energy_J_per_m2", "traction_GPa"], "rows": ["0 | 0.0 | -0.07", "0.25 | 0.28 | 18.7", "0.45 | 0.7 | 22.2", "0.65 | 1.139 | 21.2", "0.9 | 1.626 | 17.6", "1.4 | 2.322 | 10.6", "2.2 | 2.87 | 4.23", "apart | 3.15 | –"]}, "run_times": ["r²SCAN relaxation of the crystal, in VASP (1 atoms): 227 s on 16 vCPUs (AMD EPYC).", "a search of cuts and their faces on the learned potential PET-MAD (7 atoms): 66 s on 16 vCPUs (Intel Xeon).", "r²SCAN relaxation of a slab, in VASP (7 atoms): 104 s on 16 vCPUs (AMD EPYC).", "r²SCAN relaxation of a slab, from a shake, in VASP (7 atoms): 236 s on 16 vCPUs (AMD EPYC).", "a search of faces in a wider cell on the learned potential PET-MAD (63 atoms): 386 s on 16 vCPUs (AMD EPYC).", "r²SCAN relaxation of a slab, in VASP, 2 runs (63 atoms): 835 to 1,185 s each on 32 vCPUs (AMD EPYC).", "r²SCAN relaxation of a slab, from a shake, in VASP (63 atoms): 4,725 s on 32 vCPUs (AMD EPYC).", "a search of a guest's sites on the learned potential PET-MAD (63 atoms): 131 s on 16 vCPUs (AMD EPYC).", "r²SCAN single point of the closed cell, in VASP, 3 runs (63 atoms): 1,991 to 9,877 s each on 32 vCPUs (AMD EPYC, Intel Xeon).", "r²SCAN single point of a slab, in VASP, 4 runs (63 atoms): 1,673 to 5,761 s each on 32 vCPUs (AMD EPYC, Intel Xeon).", "r²SCAN single point of a partly opened cut, in VASP, 12 runs (63 atoms): 2,674 to 4,388 s each on 32 vCPUs (AMD EPYC, Intel Xeon).", "PBEsol relaxation of the crystal, in VASP (1 atoms): 38 s on 16 vCPUs (AMD EPYC).", "PBEsol single point of the closed cell, in VASP, 2 runs (63 atoms): 3,018 to 3,240 s each on 32 vCPUs (AMD EPYC, Intel Xeon).", "PBEsol single point of a slab, in VASP, 4 runs (63 atoms): 1,354 to 3,548 s each on 32 vCPUs (AMD EPYC).", "PBEsol single point of a partly opened cut, in VASP, 2 runs (63 atoms): 2,581 to 3,822 s each on 32 vCPUs (AMD EPYC, Intel Xeon).", "RPBE relaxation of the crystal, in VASP (1 atoms): 43 s on 16 vCPUs (AMD EPYC).", "RPBE single point of the closed cell, in VASP, 2 runs (63 atoms): 3,678 to 4,303 s each on 32 vCPUs (AMD EPYC, Intel Xeon).", "RPBE single point of a slab, in VASP, 4 runs (63 atoms): 1,320 to 3,345 s each on 32 vCPUs (AMD EPYC, Intel Xeon).", "RPBE single point of a partly opened cut, in VASP, 2 runs (63 atoms): 3,234 to 4,244 s each on 32 vCPUs (AMD EPYC).", "r²SCAN+rVV10 single point of the closed cell, in VASP, 2 runs (63 atoms): 4,466 to 5,054 s each on 32 vCPUs (AMD EPYC).", "r²SCAN+rVV10 single point of a slab, in VASP, 4 runs (63 atoms): 1,326 to 4,494 s each on 32 vCPUs (AMD EPYC).", "r²SCAN+rVV10 single point of a partly opened cut, in VASP, 2 runs (63 atoms): 3,038 to 4,281 s each on 32 vCPUs (AMD EPYC, Intel Xeon).", "r²SCAN relaxation of the crystal with its guest, in VASP (63 atoms): 4,663 s on 32 vCPUs (Intel Xeon)."]}